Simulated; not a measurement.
{"material": "P6₃/mmc BaAgSb(10-10) on P2₁/c La₂SiO₅(010)", "family": "junctions of semiconductors and insulators", "design": {"substrate": "La2SiO5", "film": "BaAgSb", "fit": 1}, "method": "One abrupt interface between two stoichiometric slabs in vacuum, at 0 K, with the film strained to the substrate. Indices are on the axes of each space group's standard setting. Each crystal was relaxed beforehand in r²SCAN+rVV10 in VASP. The learned potential PET-MAD ranked its faces and endings, and with D3 chose the arrangement, and but for magnetic metals and some other magnets set the film's thinning and inner displacements and each slab's far face, which DFT holds as they are. r²SCAN+rVV10 in our DFT code (PAW, 480 eV, dipole correction) relaxed up to 6 Å on each side of the interface, and the same atoms of each slab alone, for up to three pairs of endings. The values are those of the pair with the highest work of separation less the cost of its two cuts, which is the potential's less what the bare slabs gain in DFT. Band edges are those of the unstrained bulk crystals in HSE06, plus any spin–orbit shift from r²SCAN in VASP, lined up by the atoms' potentials in each slab's middle, and followed to the interface along any field there.", "check_against_measurements": {"summary": "The valence offsets were compared with published measurements on 103 pairs, whatever face was measured, and the conduction offsets on 40, many of them derived from measured gaps. They were 0.91 and 0.93 eV off (root mean square). Half of the valence offsets were within 0.38 eV, but 19 missed by over 1 eV, and the worst by 3.9 eV. Sorted afterwards, those with a face that is said to be made neutral by a partly filled plane, or with a warning of a field, did no better than predicting no change, and those with a gap of over 6 eV were about 1.2 eV off. The work and the dipole are unchecked. About a fifth of the library was added after this comparison: most of its magnets, ordered alloys and semimetals, every crystal of over 24 atoms, and those with Pr, Nd or a noble gas.", "properties": {"valence offset": {"bar": "missed, with a mean error in a change of 0.92 eV, against a bar of 0.35 and 1.76 for predicting no change", "least_change_taken_as_resolved": "0.95 eV"}, "conduction offset": {"bar": "missed, with a mean error in a change of 0.70 eV, against a bar of 0.35 and 1.42 for predicting no change", "least_change_taken_as_resolved": "0.95 eV"}}}, "warnings": ["Only those faces of La₂SiO₅ that have small cells were tried, so it may have one of lower energy.", "Nothing tests how far the two crystals would react in time, or whether this interface could be grown. Other faces, endings or oxygen contents can give very different values."], "caution": "Some of these results are doubtful; see the notes after them.", "substrate": {"formula": "La2SiO5", "space_group": "P2_1/c", "lattice_lengths_A": [9.279, 7.502, 7.012], "face": "(010)", "cells_in_the_ending": 1, "outer_planes_before_relaxing": "O, La₂O₂ at 0.8 Å, SiO at 1.3 Å, O at 1.6 Å", "on_the_relaxed_bare_face": "each element's outermost atom lies at a depth of 0.0 Å for O, 0.9 Å for La and 1.2 Å for Si", "hse06_gap_eV": 6.24, "r2scan_rvv10_gap_without_spin_orbit_coupling_eV": 5.07, "spin_orbit_coupling_included": true, "bare_ionisation_energy_eV": 6.88, "bare_electron_affinity_eV": 0.63}, "film": {"formula": "BaAgSb", "space_group": "P6_3/mmc", "lattice_lengths_A": [4.844, 4.844, 9.208], "face": "(10-10)", "cells_in_the_ending": 1, "outer_planes_before_relaxing": "Ag, Sb at 1.4 Å, Ba₂ at 2.8 Å", "on_the_relaxed_bare_face": "each element's outermost atom lies at a depth of 0.0 Å for Ag, 1.0 Å for Sb and 2.5 Å for Ba", "note": "The lattice lengths are the unstrained crystal's, and the bare levels the strained film's.", "hse06_gap_eV": 0.35, "r2scan_rvv10_gap_without_spin_orbit_coupling_eV": 0.26, "spin_orbit_coupling_included": true, "bare_ionisation_energy_eV": 3.5, "bare_electron_affinity_eV": 3.14}, "fit": "4 cells of BaAgSb(10-10) on 3 of La₂SiO₅(010), with [1-210] along [101], in 185.0 Å² and 384 atoms; the film is strained by +4.9% and −1.2% in the plane and −0.7% along its normal", "values": {"valence_offset_eV": 3.82, "conduction_offset_eV": -2.07, "work_of_separation_J_per_m2": 0.46, "shortest_distance_across_A": 2.43, "interface_dipole_eV": 0.44, "alignment": "straddling (type I), with the lower conduction edge in BaAgSb and the higher valence edge in BaAgSb"}, "standard_errors": {}, "definitions": {"valence_offset_eV": "The film's valence edge less the substrate's.", "conduction_offset_eV": "The film's conduction edge less the substrate's.", "work_of_separation_J_per_m2": "The energy to part the interface into two relaxed slabs, with the film still strained.", "shortest_distance_across_A": "The shortest distance between an atom of the substrate and one of the film.", "interface_dipole_eV": "How far joining raises the film's levels against the substrate's, from where a common vacuum level puts them."}, "search": ["the learned potential PET-MAD, with D3's dispersion, relaxed 32 placings, and has a work of separation of 0.49 J/m² for this one", "La₂SiO₅ ends, before relaxing and in one cell of its face, in O, La₂O₂ at 0.8 Å, SiO at 1.3 Å, O at 1.6 Å", "BaAgSb ends, before relaxing and in one cell of its face, in Ag, Sb at 1.4 Å, Ba₂ at 2.8 Å"], "other_endings": [], "bonding": "shortest distance across 2.43 Å (Ag–O, the film's atom first); contacts within 1.17 times their covalent radii and 0.7 Å of both atoms' shortest: Ag–O 1.1 per nm² at 2.43–2.46 Å, Ba–O 1.1 per nm² at 2.64–2.71 Å, Ag–La 0.5 per nm² at 3.06 Å, Sb–La 2.2 per nm² at 3.34–3.72 Å", "structure": {"cell_A": [[4.05, 8.794, 0.0], [-16.985, 8.794, 0.0], [0.0, 0.0, 60.48]], "symbols": "O La O O La Si O O O O Si La O O La O O La O O La Si O O O O Si La O O La O O La O O La Si O O O O Si La O O La O O La O O La Si O O O O Si La O O La O O La O O La Si O O O O Si La O O La O O La O O La Si O O O O Si La O O La O O La O O La Si O O O O Si La O O La O O La O O La Si O O O O Si La O O La O O La O O La Si O O O O Si La O O La O O La O O La Si O O O O Si La O O La O O La O O La Si O O O O Si La O O La O O La O O La Si O O O O Si La O O La O O La O O La Si O O O O Si La O O La O O La O O La Si O O O O Si La O O La O O La O O La Si O O O O Si La O O La O Ag Sb Ba Ba Ag Sb Ag Sb Ba Ba Ag Sb Ag Sb Ba Ba Ag Sb Ag Sb Ba Ba Ag Sb Ag Sb Ba Ba Ag Sb Ag Sb Ba Ba Sb Ag Ag Sb Ba Ba Ag Sb Ag Sb Ba Ba Ag Sb Ag Sb Ba Ba Ag Sb Ag Sb Ba Ba Ag Sb Ag Sb Ba Ba Ag Sb Ag Sb Ba Ba Sb Ag Ag Sb Ba Ba Ag Sb Ag Sb Ba Ba Ag Sb Ag Sb Ba Ba Ag Sb Ag Sb Ba Ba Ag Sb Ag Sb Ba Ba Ag Sb Ag Sb Ba Ba Sb Ag Ag Sb Ba Ba Ag Sb Ag Sb Ba Ba Ag Sb Ag Sb Ba Ba Ag Sb Ag Sb Ba Ba Ag Sb Ag Sb Ba Ba Ag Sb Ag Sb Ba Ba Sb Ag", "substrate_atoms": 240, "positions_from_the_learned_potential_A": [[-10.25, 12.53, 7.68], [-9.06, 14.27, 8.73], [-3.14, 9.87, 8.47], [-13.0, 7.81, 8.48], [-15.13, 8.63, 8.53], [-10.35, 11.44, 8.84], [-11.22, 15.09, 8.91], [-6.71, 14.22, 9.27], [-9.17, 11.93, 9.9], [-4.68, 11.42, 9.84], [-9.47, 6.11, 9.98], [-4.81, 8.94, 10.16], [-7.18, 9.73, 10.28], [-12.64, 16.5, 10.4], [-6.88, 12.19, 10.68], [-9.12, 5.21, 11.28], [-8.64, 14.05, 11.32], [-10.45, 12.19, 12.04], [-13.08, 7.77, 12.18], [-3.63, 9.79, 12.2], [-8.4, 8.87, 12.23], [-8.85, 15.0, 12.6], [-8.26, 11.36, 12.66], [-5.78, 11.99, 12.92], [-10.1, 14.38, 13.46], [-11.68, 6.22, 13.71], [-7.06, 11.42, 13.76], [-11.58, 8.69, 14.11], [-12.28, 16.59, 14.13], [-6.86, 9.84, 14.17], [-9.48, 5.37, 14.33], [-7.3, 12.38, 15.03], [-10.8, 12.38, 15.07], [-8.93, 14.17, 15.77], [-3.36, 9.84, 15.94], [-12.82, 7.8, 15.98], [-15.08, 8.69, 15.99], [-10.56, 11.42, 16.34], [-11.13, 15.01, 16.4], [-10.65, 5.59, 16.65], [-9.3, 12.0, 17.21], [-4.77, 11.37, 17.46], [-9.38, 6.17, 17.51], [-4.86, 8.9, 17.86], [-7.13, 9.79, 17.88], [-12.54, 16.54, 17.92], [-6.96, 12.22, 18.08], [-9.14, 5.21, 18.78], [-8.6, 14.01, 18.82], [-10.47, 12.22, 19.53], [-13.09, 7.74, 19.69], [-3.62, 9.79, 19.73], [-8.37, 8.9, 19.74], [-8.84, 14.96, 20.1], [-8.27, 11.37, 20.15], [-5.79, 12.0, 20.4], [-10.11, 14.39, 20.95], [-11.69, 6.21, 21.22], [-7.05, 11.39, 21.25], [-11.58, 8.71, 21.63], [-12.29, 16.59, 21.66], [-6.86, 9.83, 21.67], [-9.51, 5.36, 21.81], [-7.25, 12.34, 22.52], [-10.9, 12.39, 22.65], [-9.02, 14.16, 23.21], [-3.28, 9.88, 23.45], [-12.79, 7.77, 23.54], [-15.11, 8.63, 23.69], [-10.49, 11.44, 23.9], [-11.21, 14.97, 24.04], [-6.68, 14.31, 24.13], [-9.14, 12.07, 24.53], [-4.7, 11.26, 24.96], [-9.46, 6.1, 25.01], [-4.85, 8.93, 25.21], [-7.04, 9.69, 25.42], [-12.74, 16.51, 25.44], [-6.89, 12.05, 25.23], [-9.32, 5.1, 26.27], [-0.28, 3.74, 7.68], [0.92, 5.48, 8.73], [-10.16, 9.87, 8.47], [1.03, 7.81, 8.48], [-1.1, 8.63, 8.53], [-0.38, 2.65, 8.84], [-1.25, 6.3, 8.91], [-13.72, 14.22, 9.27], [0.81, 3.13, 9.9], [-11.69, 11.42, 9.84], [-12.43, 14.9, 9.98], [-11.83, 8.94, 10.16], [-14.19, 9.73, 10.28], [-2.66, 7.7, 10.4], [-13.89, 12.19, 10.68], [-12.08, 14.01, 11.28], [1.33, 5.25, 11.32], [-0.47, 3.4, 12.04], [0.95, 7.77, 12.18], [-10.64, 9.79, 12.2], [-15.41, 8.87, 12.23], [1.12, 6.2, 12.6], [-15.27, 11.36, 12.66], [-12.79, 11.99, 12.92], [-0.13, 5.59, 13.46], [2.35, 6.22, 13.71], [-14.07, 11.42, 13.76], [2.44, 8.69, 14.11], [-2.3, 7.8, 14.13], [-13.87, 9.84, 14.17], [-12.44, 14.17, 14.33], [-14.31, 12.38, 15.03], [-0.83, 3.58, 15.07], [1.04, 5.37, 15.77], [-10.37, 9.84, 15.94], [1.2, 7.8, 15.98], [-1.06, 8.69, 15.99], [-0.59, 2.63, 16.34], [-1.16, 6.22, 16.4], [-13.61, 14.38, 16.65], [0.67, 3.2, 17.21], [-11.78, 11.37, 17.46], [-12.34, 14.96, 17.51], [-11.87, 8.9, 17.86], [-14.14, 9.79, 17.88], [-2.57, 7.74, 17.92], [-13.98, 12.22, 18.08], [-12.11, 14.01, 18.78], [1.37, 5.21, 18.82], [-0.5, 3.42, 19.53], [0.94, 7.74, 19.69], [-10.63, 9.79, 19.73], [-15.38, 8.9, 19.74], [1.13, 6.17, 20.1], [-15.28, 11.37, 20.15], [-12.8, 12.0, 20.4], [-0.16, 5.65, 20.94], [2.33, 6.22, 21.21], [-14.06, 11.39, 21.26], [2.48, 8.73, 21.63], [-2.31, 7.78, 21.66], [-13.87, 9.82, 21.69], [-12.46, 14.2, 21.82], [-14.29, 12.32, 22.56], [-0.7, 3.6, 22.46], [0.98, 5.45, 23.19], [-10.31, 9.87, 23.41], [1.24, 7.86, 23.54], [-1.09, 8.68, 23.64], [-0.5, 2.73, 23.8], [-1.28, 6.18, 24.06], [-13.74, 14.45, 24.0], [0.67, 3.46, 24.69], [-11.64, 11.25, 25.03], [-12.54, 14.94, 25.05], [-11.83, 8.9, 25.33], [-13.97, 9.8, 25.33], [-2.78, 7.83, 25.4], [-13.83, 12.1, 25.12], [-12.59, 13.82, 26.19], [-3.24, 12.53, 7.68], [-6.09, 5.48, 8.73], [-0.18, 1.08, 8.47], [-5.99, 7.81, 8.48], [-8.11, 8.63, 8.53], [-3.34, 11.44, 8.84], [-8.26, 6.3, 8.91], [-3.75, 5.42, 9.27], [-2.16, 11.93, 9.9], [-1.72, 2.62, 9.84], [-2.46, 6.11, 9.98], [2.2, 8.94, 10.16], [-0.17, 9.73, 10.28], [-9.67, 7.7, 10.4], [-3.92, 3.39, 10.68], [-2.1, 5.21, 11.28], [-5.68, 5.25, 11.32], [-3.44, 12.19, 12.04], [-6.06, 7.77, 12.18], [-0.67, 1.0, 12.2], [-1.39, 8.87, 12.23], [-5.89, 6.2, 12.6], [-1.24, 11.36, 12.66], [-2.82, 3.19, 12.92], [-7.14, 5.59, 13.46], [-4.66, 6.22, 13.71], [-4.1, 2.63, 13.76], [-4.57, 8.69, 14.11], [-9.31, 7.8, 14.13], [0.15, 9.84, 14.17], [-2.47, 5.37, 14.33], [-4.34, 3.58, 15.03], [-3.79, 12.38, 15.07], [-5.97, 5.37, 15.77], [-0.39, 1.05, 15.94], [-5.81, 7.8, 15.98], [-8.07, 8.69, 15.99], [-3.55, 11.42, 16.34], [-8.17, 6.22, 16.4], [-3.64, 5.59, 16.65], [-2.29, 12.0, 17.21], [-1.8, 2.58, 17.46], [-2.37, 6.17, 17.51], [2.15, 8.9, 17.86], [-0.12, 9.79, 17.88], [-9.58, 7.74, 17.92], [-4.0, 3.42, 18.08], [-2.13, 5.21, 18.78], [-5.64, 5.21, 18.82], [-3.46, 12.22, 19.53], [-6.07, 7.74, 19.69], [-0.66, 0.99, 19.73], [-1.36, 8.9, 19.74], [-5.88, 6.17, 20.1], [-1.26, 11.37, 20.15], [-2.83, 3.2, 20.4], [-7.15, 5.6, 20.94], [-4.67, 6.22, 21.2], [-4.09, 2.6, 21.26], [-4.54, 8.72, 21.6], [-9.32, 7.76, 21.64], [0.14, 9.83, 21.68], [-2.47, 5.39, 21.82], [-4.3, 3.56, 22.53], [-3.82, 12.35, 22.59], [-6.04, 5.35, 23.15], [-0.23, 1.14, 23.48], [-5.79, 7.83, 23.51], [-8.15, 8.62, 23.57], [-3.48, 11.46, 23.89], [-8.2, 6.11, 23.93], [-3.8, 5.67, 24.06], [-6.24, 3.34, 24.62], [-1.86, 2.61, 24.68], [-2.61, 6.26, 25.04], [2.24, 8.98, 25.29], [-0.01, 9.85, 25.28], [-9.69, 7.7, 25.21], [-3.92, 3.34, 25.28], [-2.75, 5.34, 26.36], [-4.1, 9.79, 52.8], [-5.1, 7.59, 51.75], [-10.48, 13.12, 50.28], [-6.22, 10.85, 50.27], [-3.09, 11.98, 48.96], [-7.33, 14.18, 49.07], [-8.34, 11.98, 47.58], [-4.1, 9.78, 47.59], [-11.49, 10.88, 46.2], [-7.24, 8.68, 46.2], [-4.1, 9.78, 44.81], [-8.35, 11.98, 44.8], [-9.36, 9.78, 43.42], [-5.11, 7.59, 43.43], [-10.47, 13.08, 42.03], [-6.23, 10.88, 42.03], [-3.09, 11.98, 40.65], [-7.34, 14.18, 40.64], [-8.35, 11.98, 39.26], [-4.1, 9.79, 39.26], [-11.49, 10.88, 37.87], [-7.24, 8.68, 37.87], [-4.1, 9.78, 36.48], [-8.35, 11.98, 36.47], [-9.36, 9.78, 35.09], [-5.11, 7.59, 35.1], [-10.47, 13.08, 33.7], [-6.23, 10.88, 33.7], [-3.22, 12.12, 32.29], [-7.3, 14.23, 32.33], [-8.21, 12.06, 30.94], [-4.14, 9.86, 30.83], [-11.48, 11.1, 29.54], [-7.24, 8.8, 29.78], [-8.39, 12.16, 28.21], [-8.85, 9.72, 27.0], [-12.6, 14.19, 52.8], [-13.59, 11.98, 51.75], [-1.98, 8.72, 50.28], [2.27, 6.45, 50.27], [-11.59, 16.38, 48.96], [1.16, 9.79, 49.07], [0.15, 7.58, 47.58], [-12.59, 14.18, 47.59], [-2.99, 6.49, 46.2], [1.25, 4.29, 46.2], [-12.6, 14.18, 44.81], [0.14, 7.59, 44.8], [-0.87, 5.39, 43.42], [-13.61, 11.98, 43.43], [-1.98, 8.69, 42.03], [2.27, 6.49, 42.03], [-11.58, 16.38, 40.65], [1.16, 9.78, 40.64], [0.14, 7.59, 39.26], [-12.59, 14.18, 39.26], [-2.99, 6.49, 37.87], [1.25, 4.29, 37.87], [-12.6, 14.18, 36.48], [0.14, 7.59, 36.47], [-0.87, 5.39, 35.09], [-13.61, 11.98, 35.1], [-1.98, 8.69, 33.7], [2.27, 6.49, 33.7], [-11.58, 16.37, 32.36], [1.16, 9.63, 32.29], [0.18, 7.42, 30.72], [-12.6, 14.14, 30.96], [-2.68, 6.12, 28.84], [1.25, 4.06, 29.77], [0.74, 6.83, 27.94], [-0.31, 4.51, 26.77], [-6.13, 5.39, 52.8], [-3.08, 11.98, 51.75], [-12.5, 8.72, 50.28], [-8.24, 6.45, 50.27], [-5.12, 7.59, 48.96], [-9.36, 9.79, 49.07], [-10.37, 7.58, 47.58], [-6.12, 5.39, 47.59], [-9.46, 15.28, 46.2], [-5.21, 13.08, 46.2], [-6.13, 5.39, 44.81], [-10.37, 7.59, 44.8], [-7.34, 14.18, 43.42], [-3.09, 11.98, 43.43], [-12.5, 8.69, 42.03], [-8.25, 6.49, 42.03], [-5.11, 7.59, 40.65], [-9.36, 9.78, 40.64], [-10.37, 7.59, 39.26], [-6.13, 5.39, 39.26], [-9.46, 15.28, 37.87], [-5.21, 13.08, 37.87], [-6.13, 5.39, 36.48], [-10.37, 7.59, 36.47], [-7.34, 14.18, 35.09], [-3.09, 11.98, 35.1], [-12.5, 8.69, 33.7], [-8.25, 6.49, 33.7], [-5.05, 7.6, 32.27], [-9.36, 9.89, 32.32], [-10.41, 7.66, 31.05], [-6.11, 5.47, 30.77], [-9.53, 15.32, 29.77], [-5.03, 13.41, 28.92], [-10.58, 8.03, 28.35], [-7.64, 14.61, 27.3], [-14.62, 9.79, 52.8], [-11.57, 16.38, 51.75], [-4.01, 4.32, 50.28], [0.25, 2.06, 50.27], [-13.61, 11.98, 48.96], [-0.87, 5.39, 49.07], [-1.87, 3.19, 47.58], [-14.62, 9.78, 47.59], [-0.97, 10.88, 46.2], [3.28, 8.68, 46.2], [-14.62, 9.78, 44.81], [-1.88, 3.19, 44.8], [1.16, 9.78, 43.42], [-11.58, 16.38, 43.43], [-4.0, 4.29, 42.03], [0.24, 2.09, 42.03], [-13.61, 11.98, 40.65], [-0.87, 5.39, 40.64], [-1.88, 3.19, 39.26], [-14.62, 9.79, 39.26], [-0.97, 10.88, 37.87], [3.28, 8.68, 37.87], [-14.62, 9.78, 36.48], [-1.88, 3.19, 36.47], [1.16, 9.78, 35.09], [-11.58, 16.38, 35.1], [-4.0, 4.29, 33.7], [0.24, 2.09, 33.7], [-13.57, 11.91, 32.36], [-0.91, 5.35, 32.28], [-1.87, 3.1, 31.0], [-14.59, 9.74, 30.89], [-1.05, 11.0, 29.99], [3.35, 8.47, 29.61], [-1.86, 2.66, 28.26], [0.34, 9.46, 27.65]], "relaxed_positions_A": [[-10.25, 12.53, 7.68], [-9.06, 14.27, 8.73], [-3.14, 9.87, 8.47], [-13.0, 7.81, 8.48], [-15.13, 8.63, 8.53], [-10.35, 11.44, 8.84], [-11.22, 15.09, 8.91], [-6.71, 14.22, 9.27], [-9.17, 11.93, 9.9], [-4.68, 11.42, 9.84], [-9.47, 6.11, 9.98], [-4.81, 8.94, 10.16], [-7.18, 9.73, 10.28], [-12.64, 16.5, 10.4], [-6.88, 12.19, 10.68], [-9.12, 5.21, 11.28], [-8.64, 14.05, 11.32], [-10.45, 12.19, 12.04], [-13.08, 7.77, 12.18], [-3.63, 9.79, 12.2], [-8.4, 8.87, 12.23], [-8.85, 15.0, 12.6], [-8.26, 11.36, 12.66], [-5.78, 11.99, 12.92], [-10.1, 14.38, 13.46], [-11.68, 6.22, 13.71], [-7.06, 11.42, 13.76], [-11.58, 8.69, 14.11], [-12.28, 16.59, 14.13], [-6.86, 9.84, 14.17], [-9.48, 5.37, 14.33], [-7.3, 12.38, 15.03], [-10.8, 12.38, 15.07], [-8.93, 14.17, 15.77], [-3.36, 9.84, 15.94], [-12.82, 7.8, 15.98], [-15.08, 8.69, 15.99], [-10.56, 11.42, 16.34], [-11.13, 15.01, 16.4], [-10.65, 5.59, 16.65], [-9.3, 12.0, 17.21], [-4.77, 11.37, 17.46], [-9.38, 6.17, 17.51], [-4.86, 8.9, 17.86], [-7.13, 9.79, 17.88], [-12.54, 16.54, 17.92], [-6.96, 12.22, 18.08], [-9.14, 5.21, 18.78], [-8.6, 14.01, 18.82], [-10.47, 12.22, 19.53], [-13.09, 7.74, 19.69], [-3.62, 9.79, 19.73], [-8.37, 8.9, 19.74], [-8.84, 14.96, 20.1], [-8.27, 11.37, 20.15], [-5.79, 12.0, 20.4], [-10.12, 14.4, 20.94], [-11.69, 6.21, 21.21], [-7.05, 11.39, 21.26], [-11.58, 8.7, 21.63], [-12.29, 16.59, 21.65], [-6.86, 9.82, 21.68], [-9.51, 5.35, 21.83], [-7.25, 12.34, 22.53], [-10.84, 12.38, 22.54], [-9.02, 14.16, 23.19], [-3.28, 9.88, 23.46], [-12.79, 7.77, 23.56], [-15.11, 8.61, 23.69], [-10.5, 11.45, 23.82], [-11.22, 14.94, 24.04], [-6.69, 14.3, 24.12], [-9.18, 12.1, 24.52], [-4.72, 11.28, 24.96], [-9.49, 6.11, 25.01], [-4.85, 8.95, 25.31], [-7.06, 9.71, 25.41], [-12.73, 16.5, 25.44], [-6.92, 12.05, 25.24], [-9.37, 5.13, 26.29], [-0.28, 3.74, 7.68], [0.92, 5.48, 8.73], [-10.16, 9.87, 8.47], [1.03, 7.81, 8.48], [-1.1, 8.63, 8.53], [-0.38, 2.65, 8.84], [-1.25, 6.3, 8.91], [-13.72, 14.22, 9.27], [0.81, 3.13, 9.9], [-11.69, 11.42, 9.84], [-12.43, 14.9, 9.98], [-11.83, 8.94, 10.16], [-14.19, 9.73, 10.28], [-2.66, 7.7, 10.4], [-13.89, 12.19, 10.68], [-12.08, 14.01, 11.28], [1.33, 5.25, 11.32], [-0.47, 3.4, 12.04], [0.95, 7.77, 12.18], [-10.64, 9.79, 12.2], [-15.41, 8.87, 12.23], [1.12, 6.2, 12.6], [-15.27, 11.36, 12.66], [-12.79, 11.99, 12.92], [-0.13, 5.59, 13.46], [2.35, 6.22, 13.71], [-14.07, 11.42, 13.76], [2.44, 8.69, 14.11], [-2.3, 7.8, 14.13], [-13.87, 9.84, 14.17], [-12.44, 14.17, 14.33], [-14.31, 12.38, 15.03], [-0.83, 3.58, 15.07], [1.04, 5.37, 15.77], [-10.37, 9.84, 15.94], [1.2, 7.8, 15.98], [-1.06, 8.69, 15.99], [-0.59, 2.63, 16.34], [-1.16, 6.22, 16.4], [-13.61, 14.38, 16.65], [0.67, 3.2, 17.21], [-11.78, 11.37, 17.46], [-12.34, 14.96, 17.51], [-11.87, 8.9, 17.86], [-14.14, 9.79, 17.88], [-2.57, 7.74, 17.92], [-13.98, 12.22, 18.08], [-12.11, 14.01, 18.78], [1.37, 5.21, 18.82], [-0.5, 3.42, 19.53], [0.94, 7.74, 19.69], [-10.63, 9.79, 19.73], [-15.38, 8.9, 19.74], [1.13, 6.17, 20.1], [-15.28, 11.37, 20.15], [-12.8, 12.0, 20.4], [-0.16, 5.65, 20.94], [2.33, 6.22, 21.21], [-14.06, 11.39, 21.26], [2.47, 8.72, 21.62], [-2.31, 7.79, 21.66], [-13.87, 9.82, 21.69], [-12.46, 14.19, 21.83], [-14.27, 12.33, 22.56], [-0.71, 3.59, 22.41], [0.97, 5.45, 23.19], [-10.28, 9.87, 23.38], [1.23, 7.87, 23.55], [-1.1, 8.67, 23.66], [-0.51, 2.73, 23.76], [-1.28, 6.16, 24.06], [-13.75, 14.46, 23.99], [0.66, 3.47, 24.64], [-11.7, 11.28, 24.9], [-12.55, 14.93, 25.06], [-11.84, 8.94, 25.33], [-13.99, 9.81, 25.32], [-2.79, 7.81, 25.39], [-13.88, 12.11, 25.12], [-12.63, 13.81, 26.19], [-3.24, 12.53, 7.68], [-6.09, 5.48, 8.73], [-0.18, 1.08, 8.47], [-5.99, 7.81, 8.48], [-8.11, 8.63, 8.53], [-3.34, 11.44, 8.84], [-8.26, 6.3, 8.91], [-3.75, 5.42, 9.27], [-2.16, 11.93, 9.9], [-1.72, 2.62, 9.84], [-2.46, 6.11, 9.98], [2.2, 8.94, 10.16], [-0.17, 9.73, 10.28], [-9.67, 7.7, 10.4], [-3.92, 3.39, 10.68], [-2.1, 5.21, 11.28], [-5.68, 5.25, 11.32], [-3.44, 12.19, 12.04], [-6.06, 7.77, 12.18], [-0.67, 1.0, 12.2], [-1.39, 8.87, 12.23], [-5.89, 6.2, 12.6], [-1.24, 11.36, 12.66], [-2.82, 3.19, 12.92], [-7.14, 5.59, 13.46], [-4.66, 6.22, 13.71], [-4.1, 2.63, 13.76], [-4.57, 8.69, 14.11], [-9.31, 7.8, 14.13], [0.15, 9.84, 14.17], [-2.47, 5.37, 14.33], [-4.34, 3.58, 15.03], [-3.79, 12.38, 15.07], [-5.97, 5.37, 15.77], [-0.39, 1.05, 15.94], [-5.81, 7.8, 15.98], [-8.07, 8.69, 15.99], [-3.55, 11.42, 16.34], [-8.17, 6.22, 16.4], [-3.64, 5.59, 16.65], [-2.29, 12.0, 17.21], [-1.8, 2.58, 17.46], [-2.37, 6.17, 17.51], [2.15, 8.9, 17.86], [-0.12, 9.79, 17.88], [-9.58, 7.74, 17.92], [-4.0, 3.42, 18.08], [-2.13, 5.21, 18.78], [-5.64, 5.21, 18.82], [-3.46, 12.22, 19.53], [-6.07, 7.74, 19.69], [-0.66, 0.99, 19.73], [-1.36, 8.9, 19.74], [-5.88, 6.17, 20.1], [-1.26, 11.37, 20.15], [-2.83, 3.2, 20.4], [-7.15, 5.58, 20.94], [-4.67, 6.22, 21.2], [-4.09, 2.6, 21.26], [-4.54, 8.71, 21.63], [-9.32, 7.76, 21.62], [0.14, 9.83, 21.69], [-2.49, 5.38, 21.84], [-4.3, 3.57, 22.53], [-3.8, 12.36, 22.58], [-6.04, 5.34, 23.16], [-0.22, 1.13, 23.45], [-5.77, 7.83, 23.57], [-8.13, 8.61, 23.59], [-3.49, 11.47, 23.9], [-8.21, 6.11, 23.95], [-3.79, 5.63, 24.08], [-6.25, 3.35, 24.64], [-1.87, 2.61, 24.65], [-2.61, 6.24, 25.04], [2.25, 8.99, 25.28], [-0.01, 9.86, 25.3], [-9.73, 7.71, 25.19], [-3.92, 3.32, 25.32], [-2.74, 5.34, 26.37], [-4.07, 9.78, 52.76], [-5.07, 7.57, 51.7], [-10.44, 13.1, 50.23], [-6.18, 10.83, 50.23], [-3.06, 11.97, 48.92], [-7.3, 14.17, 49.02], [-8.31, 11.97, 47.54], [-4.06, 9.77, 47.55], [-11.45, 10.87, 46.16], [-7.2, 8.67, 46.16], [-4.07, 9.77, 44.77], [-8.31, 11.97, 44.76], [-9.33, 9.77, 43.38], [-5.08, 7.57, 43.39], [-10.44, 13.07, 41.99], [-6.19, 10.87, 41.99], [-3.06, 11.97, 40.6], [-7.3, 14.17, 40.6], [-8.32, 11.97, 39.21], [-4.07, 9.77, 39.22], [-11.45, 10.87, 37.83], [-7.2, 8.67, 37.83], [-4.07, 9.77, 36.44], [-8.31, 11.97, 36.43], [-9.33, 9.77, 35.05], [-5.08, 7.57, 35.06], [-10.44, 13.07, 33.66], [-6.19, 10.87, 33.66], [-3.18, 12.09, 32.22], [-7.25, 14.2, 32.29], [-8.22, 12.04, 30.94], [-4.09, 9.81, 30.72], [-11.44, 11.07, 29.58], [-7.24, 8.8, 29.72], [-8.43, 12.21, 28.21], [-8.89, 9.79, 27.05], [-12.56, 14.17, 52.76], [-13.56, 11.97, 51.7], [-1.95, 8.7, 50.23], [2.31, 6.44, 50.23], [-11.55, 16.36, 48.92], [1.19, 9.77, 49.02], [0.18, 7.57, 47.54], [-12.56, 14.17, 47.55], [-2.96, 6.47, 46.16], [1.29, 4.27, 46.16], [-12.56, 14.17, 44.77], [0.18, 7.57, 44.76], [-0.83, 5.37, 43.38], [-13.57, 11.97, 43.39], [-1.95, 8.67, 41.99], [2.3, 6.47, 41.99], [-11.55, 16.36, 40.6], [1.19, 9.77, 40.6], [0.18, 7.57, 39.21], [-12.56, 14.17, 39.22], [-2.96, 6.47, 37.83], [1.29, 4.27, 37.83], [-12.56, 14.17, 36.44], [0.18, 7.57, 36.43], [-0.83, 5.37, 35.05], [-13.57, 11.97, 35.06], [-1.95, 8.67, 33.66], [2.3, 6.47, 33.66], [-11.57, 16.36, 32.31], [1.19, 9.62, 32.26], [0.23, 7.43, 30.67], [-12.58, 14.12, 30.92], [-2.69, 6.14, 28.89], [1.27, 4.04, 29.74], [0.76, 6.79, 27.89], [-0.39, 4.5, 26.82], [-6.09, 5.38, 52.76], [-3.04, 11.97, 51.7], [-12.47, 8.7, 50.23], [-8.21, 6.44, 50.23], [-5.08, 7.57, 48.92], [-9.32, 9.77, 49.02], [-10.33, 7.57, 47.54], [-6.09, 5.37, 47.55], [-9.43, 15.27, 46.16], [-5.18, 13.07, 46.16], [-6.09, 5.37, 44.77], [-10.34, 7.57, 44.76], [-7.3, 14.17, 43.38], [-3.05, 11.97, 43.39], [-12.46, 8.67, 41.99], [-8.22, 6.47, 41.99], [-5.08, 7.57, 40.6], [-9.33, 9.77, 40.6], [-10.34, 7.57, 39.21], [-6.09, 5.37, 39.22], [-9.43, 15.27, 37.83], [-5.18, 13.07, 37.83], [-6.09, 5.37, 36.44], [-10.34, 7.57, 36.43], [-7.3, 14.17, 35.05], [-3.05, 11.97, 35.06], [-12.46, 8.67, 33.66], [-8.22, 6.47, 33.66], [-5.02, 7.6, 32.22], [-9.32, 9.86, 32.3], [-10.39, 7.65, 31.03], [-6.07, 5.48, 30.71], [-9.5, 15.32, 29.72], [-5.04, 13.39, 28.93], [-10.57, 8.02, 28.35], [-7.6, 14.61, 27.26], [-14.59, 9.78, 52.76], [-11.54, 16.37, 51.7], [-3.98, 4.31, 50.23], [0.28, 2.04, 50.23], [-13.58, 11.97, 48.92], [-0.83, 5.37, 49.02], [-1.84, 3.17, 47.54], [-14.58, 9.77, 47.55], [-0.93, 10.87, 46.16], [3.31, 8.67, 46.16], [-14.59, 9.77, 44.77], [-1.85, 3.17, 44.76], [1.19, 9.77, 43.38], [-11.55, 16.37, 43.39], [-3.97, 4.27, 41.99], [0.28, 2.07, 41.99], [-13.57, 11.97, 40.6], [-0.83, 5.37, 40.6], [-1.85, 3.17, 39.21], [-14.58, 9.77, 39.22], [-0.93, 10.87, 37.83], [3.31, 8.67, 37.83], [-14.59, 9.77, 36.44], [-1.85, 3.17, 36.43], [1.19, 9.77, 35.05], [-11.55, 16.37, 35.06], [-3.97, 4.27, 33.66], [0.28, 2.07, 33.66], [-13.56, 11.91, 32.31], [-0.88, 5.36, 32.23], [-1.84, 3.08, 30.98], [-14.57, 9.73, 30.86], [-0.99, 11.02, 29.94], [3.39, 8.41, 29.53], [-1.86, 2.61, 28.24], [0.36, 9.39, 27.66]], "largest_force_eV_per_A": 0.075}, "notes_on_the_results": {"warnings": ["The joined cell has rearranged, moving an atom of Ag in BaAgSb by 1.3 Å, and another search could end elsewhere."]}, "run_times": ["structure search with the learned potential PET-MAD and D3 (384 atoms): 1,172 s on 16 vCPUs (AMD EPYC).", "r²SCAN+rVV10 potentials and edges of a bulk crystal in our DFT code, 2 runs (6 to 32 atoms): 6 to 19 s each on 16 vCPUs (AMD EPYC, Intel Xeon).", "HSE06 band edges of a bulk crystal in our DFT code (32 atoms): 12 s on 60 vCPUs (AMD EPYC).", "HSE06 band edges of a bulk crystal in our DFT code (6 atoms): 11 s on 16 vCPUs (AMD EPYC).", "r²SCAN+rVV10 relaxation of a slab in our DFT code (384 atoms): 3,719 s on 60 vCPUs (Intel Xeon).", "r²SCAN+rVV10 single point of a slab in our DFT code (384 atoms): 995 s on 60 vCPUs (Intel Xeon).", "r²SCAN+rVV10 relaxation of a slab in our DFT code, 2 runs (144 to 240 atoms): 282 to 636 s each on 16 vCPUs (AMD EPYC, Intel Xeon).", "r²SCAN+rVV10 single point of a slab in our DFT code, 2 runs (144 to 240 atoms): 171 to 180 s each on 16 vCPUs (AMD EPYC)."]}